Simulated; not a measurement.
{"reaction": "MoCl5 + Ga(CH3)3 → Mo(CH3)Cl4 + Ga(CH3)2Cl", "what": "Exchange of ligands in the gas: Cl on Mo changes places with CH3 on the Ga of Ga(CH3)3.", "about": "One reaction of two uncharged molecules in the gas. The first is a precursor for atomic layer or chemical vapour deposition, a fragment of one or the product of its earlier exchanges, and the other a co-reactant, etchant, by-product or radical that it may meet. Such reactions run where doses overlap, and are only analogues of those on a surface. The reaction was listed by rule, so the same pair may react faster in another way, and its molecules may never have been made. Each is taken as a monomer, though some, such as BH3 and many of Al's, dimerise. Formulas show which atoms are joined, and no multiple bonds.", "method": {"program": "PySCF 2.15.1, in Gaussian basis sets with density fitting. Elements beyond Kr have scalar-relativistic core potentials, and lighter ones no relativity.", "search": "The learned potential OrbMol-v2 searched each molecule's shapes, conformers and spins. It sought the path from random guesses with the bonds half made, and by drawing the free molecules together, and followed each saddle down on both sides. Isomers of one complex are taken to interconvert freely.", "structures": "The lowest few forms of each molecule and the lowest path's saddles were relaxed in ωB97X-D3(BJ), in def2-TZVP with def2-SVP on C and H. So were that path's intermediates, and the reactants' complex and the deepest one where the potential binds them by over 34 kJ/mol, in one whole spin. That functional also gave the harmonic vibrations (by finite differences), the dipoles, the Mayer bond orders and the Hirshfeld charges, whose free atoms are spherical, spin-restricted Hartree–Fock ones.", "energies": "Single points on those structures in def2-TZVPD, with no counterpoise correction. ωB97M-V is the main method, and each molecule has the spin that is lowest in it. Open shells are unrestricted, and so is a singlet saddle, pair's complex or molecule with a partly filled d shell, where ωB97X-D3(BJ) finds that lower. Those states were tested for stability only in that functional, from which the others start. The d⁰ molecules of Cr, Ru and Os were tested too, unless a doubt says otherwise, but are taken as open shells only where all four functionals prefer that by 8 kJ/mol or more, since exact exchange favours it. Other singlet molecules are restricted and untested. r²SCAN has no exact exchange, and usually puts barriers too low. Spin–orbit coupling is left out, but for the levels of free O, OH and halogen atoms, which are from separate first-order PBE0 runs in our DFT code.", "CCSD(T)": "On restricted Hartree–Fock orbitals with a frozen core, in def2-TZVPP, plus MP2's change on going to def2-QZVPP. It isn't extrapolated to a complete basis. Transition metals' outer s and p shells, and the d shells of Ga to Br and In to I, are correlated in these valence bases with no counterpoise correction, which overbinds their saddles and complexes (by up to 26 kJ/mol, or 39%, in a few tests in MP2).", "thermal_terms": "Ideal gases at 1 bar, of rigid rotors with unscaled harmonic vibrations, each in one conformer. The entropy of modes under about 100 cm⁻¹ is damped by Grimme's formula. All the methods share these terms.", "rates": "Transition-state theory from the free reactants over each saddle, with Eckart's tunnelling. That is in series with their meeting, as hard spheres 5 Å across, and with the products' parting, by detailed balance with such a meeting (or for a single product, with its falling apart at kT/h). They're forward rates, in the limit of high pressure, with any complex in a steady state. An error of 10 kJ/mol changes one eightfold at 300 °C. The shared entropies' error can be tenfold too, and isn't in the spread."}, "known_errors": ["Against measurements on small molecules, ωB97M-V missed three of our five marks. Its reaction enthalpies are off by 7 kJ/mol on average (8%) in 27 cases with no transition metal, which passed, and by 20 (24%) in 14 with one, which missed. Its 16 rates of abstraction are off threefold on average, which passed. Its 12 other rates are off twentyfold, and their changes between like cases by 106%, which missed. The worst are its only two of transition metals: Ti(NMe2)4 with NH3 is ten million times too slow, for no known reason, and Fe(CO)4 with H2, which changes spin, 20,000 times too fast. Its 20 activation energies are off by 7 kJ/mol (42%), which missed. In that order CCSD(T), which lacks that Ti case, is off by 6%, 16%, elevenfold, eightfold and 21%. Four more cases have no calculated rate. Nearly all the rates are of silanes and germanes, and none is of Mo, W, Ru, Rh or Ir, nor of an exchange between centres, a silylation, an addition to an oxo or a transfer of O.", "In 47 random cases with a rate, most of them small, a separate search from other random starts gave one over ten times higher in 1 (2%), by 300,000 times, and over ten times lower in 2.", "DFT refines only the potential's lowest saddle for a stage, unless that fails. "], "molecules": {"MoCl5": {"spin": "doublet", "reacting_bonds": ["Mo–Cl 2.28 Å, order 1.13"], "charges_e": ["Mo +0.65"], "dipole_D": 1.23, "symmetry_number": 2}, "Ga(CH3)3": {"spin": "singlet", "reacting_bonds": ["Ga–C 1.97 Å, order 1.03"], "charges_e": ["Ga +0.52"], "dipole_D": 0.0, "symmetry_number": 6}, "Mo(CH3)Cl4": {"spin": "doublet", "reacting_bonds": ["Mo–C 2.09 Å, order 1.12"], "charges_e": ["Mo +0.66"], "dipole_D": 2.07, "symmetry_number": 1}, "Ga(CH3)2Cl": {"spin": "singlet", "reacting_bonds": ["Ga–Cl 2.17 Å, order 1.04"], "charges_e": ["Ga +0.53"], "dipole_D": 2.94, "symmetry_number": 2}}, "reaction_enthalpy_at_298_K_kJ_mol": {"ωB97M-V": -77.3, "PW6B95-D3(BJ)": -69.1, "PBE0-D3(BJ)": -69.4, "r²SCAN-D4": -63.5, "CCSD(T)": -69.8, "range": "13.8 kJ/mol, 20% of their mean size", "signs": "agree"}, "of_which_zero_point_kJ_mol": 3.1, "reaction_entropy_at_298_K_J_mol_K": 6.0, "ωB97M-V_reaction_free_energy_at_1_bar_kJ_mol": {"100 °C": -79.7, "200 °C": -80.6, "300 °C": -81.5, "400 °C": -82.5}, "paths": [{"whole_spin": "doublet", "tries": 128, "path": "The lowest that one search found. A lower one may exist.", "another_search": "Those tries were in two searches, and the other's path is 0.7 powers of ten slower at 300 °C in ωB97M-V.", "stages": [{"saddle_between": "the reactants' complex and the products' complex, by descents in DFT", "imaginary_mode_cm-1": "40i", "enthalpy_over_the_free_reactants_at_298_K_kJ_mol": {"ωB97M-V": -22.7, "PW6B95-D3(BJ)": -26.1, "PBE0-D3(BJ)": -24.1, "r²SCAN-D4": -26.8, "range": "4.1 kJ/mol, 16% of their mean size", "signs": "agree"}, "of_which_zero_point_kJ_mol": 4.6, "entropy_at_298_K_J_mol_K": -184.5, "parting": ["Mo–Cl 2.33 Å, order 0.97", "Ga–C 1.99 Å, order 0.98"], "forming": ["Mo–C 3.57 Å, order 0.06", "Ga–Cl 2.71 Å, order 0.16"], "charge_on_the_first_reactants_atoms_e": 0.2, "spin_on_them": 0.99, "structure_Å": "Mo 0.00 0.00 0.00; Cl 2.19 0.30 -0.04; Cl -0.17 1.29 1.86; Cl -1.41 -1.46 0.86; Cl -1.04 1.51 -1.22; Cl 0.20 -1.36 -1.88; Ga 1.44 -3.46 -0.71; C 1.91 -2.81 1.11; H 2.00 -3.72 1.73; H 2.88 -2.29 1.13; H 1.17 -2.18 1.64; C 2.89 -3.45 -2.06; H 3.42 -2.49 -2.06; H 3.63 -4.24 -1.82; H 2.51 -3.65 -3.07; C -0.15 -4.62 -0.90; H -1.01 -4.26 -0.31; H -0.47 -4.71 -1.95; H 0.09 -5.64 -0.54"}], "lowest_complexes_found": [{"what": "the products' complex", "enthalpy_over_the_free_reactants_at_298_K_kJ_mol": {"ωB97M-V": -143.0, "PW6B95-D3(BJ)": -135.8, "PBE0-D3(BJ)": -131.7, "r²SCAN-D4": -122.6, "range": "20.4 kJ/mol, 15% of their mean size", "signs": "agree"}, "entropy_at_298_K_J_mol_K": -184.8, "parting": ["Mo–Cl 2.58 Å, order 0.60", "Ga–C 3.65 Å, order 0.00"], "forming": ["Mo–C 2.12 Å, order 1.10", "Ga–Cl 2.34 Å, order 0.55"], "other_bonds_between_the_two": ["Cl–Ga 2.42 Å, order 0.43"], "charge_on_the_first_reactants_atoms_e": -0.08, "spin_on_them": 1.03}, {"what": "the reactants' complex", "enthalpy_over_the_free_reactants_at_298_K_kJ_mol": {"ωB97M-V": -25.4, "PW6B95-D3(BJ)": -27.3, "PBE0-D3(BJ)": -26.4, "r²SCAN-D4": -28.8, "range": "3.4 kJ/mol, 13% of their mean size", "signs": "agree"}, "entropy_at_298_K_J_mol_K": -164.0, "parting": ["Mo–Cl 2.33 Å, order 0.98", "Ga–C 1.98 Å, order 1.02"], "forming": ["Mo–C 3.96 Å, order 0.00", "Ga–Cl 2.74 Å, order 0.15"], "charge_on_the_first_reactants_atoms_e": 0.21, "spin_on_them": 0.99}]}], "rates": {"°C": [100, 200, 300, 400], "log10_rate_constant_cm3_per_molecule_and_s": {"ωB97M-V": [-12.9, -13.4, -13.7, -13.8], "PW6B95-D3(BJ)": [-12.4, -13.0, -13.4, -13.6], "PBE0-D3(BJ)": [-12.7, -13.2, -13.5, -13.7], "r²SCAN-D4": [-12.3, -12.9, -13.3, -13.5], "range": [0.6, 0.5, 0.4, 0.3]}, "ωB97M-V_log10_chance_per_collision": [-3.3, -3.8, -4.2, -4.4], "ωB97M-V_limited_at_300_°C_by": "a saddle", "ωB97M-V_tunnelling_factor_at_the_highest_saddle": [1.0, 1.0, 1.0, 1.0]}, "doubts": ["Some of these results are doubtful; see the notes after them."], "notes_on_the_results": {"doubts": ["Its highest saddle lies below the free reactants in electronic energy, where transition-state theory overstates the rate. No barrier was sought on the way into the complex before it."]}, "run_times": ["search over shapes, conformers and spins, with the learned potential OrbMol-v2, 4 runs (6 to 13 atoms): 19 to 25 s each on 4 vCPUs (AMD EPYC, Intel Xeon).", "ωB97X-D3(BJ) relaxations and vibrations, and single points in four functionals, in PySCF (6 atoms): 1,621 s on 16 vCPUs (AMD EPYC).", "ωB97X-D3(BJ) relaxations and vibrations, and single points in four functionals, in PySCF, 2 runs (10 to 13 atoms): 248 to 341 s each on 4 vCPUs (Intel Xeon).", "ωB97X-D3(BJ) relaxations and vibrations, and single points in four functionals, in PySCF (9 atoms): 1,085 s on 8 vCPUs (AMD EPYC).", "search for a reaction's path, with the learned potential OrbMol-v2, 2 runs (19 atoms): 546 to 927 s each on 16 vCPUs (AMD EPYC).", "ωB97X-D3(BJ) single points along a path, and a saddle search from its top, in PySCF (19 atoms): 15,715 s on 16 vCPUs (AMD EPYC).", "ωB97X-V single points along a path, and a saddle search from its top, in PySCF (19 atoms): 20,798 s on 32 vCPUs (Intel Xeon).", "ωB97X-D3(BJ) relaxation of a complex, its vibrations, and single points in four functionals, in PySCF, 2 runs (19 atoms): 5,400 to 7,246 s each on 16 vCPUs (AMD EPYC).", "ωB97X-D3(BJ) saddle search and vibrations, and single points in four functionals, in PySCF (19 atoms): 9,148 s on 16 vCPUs (AMD EPYC).", "CCSD(T) in a triple-zeta basis, and MP2 in that and a quadruple-zeta one, in PySCF, 2 runs (6 to 9 atoms): 2,445 to 5,478 s each on 16 vCPUs (AMD EPYC).", "CCSD(T) in a triple-zeta basis, and MP2 in that and a quadruple-zeta one, in PySCF, 2 runs (10 to 13 atoms): 296 to 567 s each on 8 vCPUs (AMD EPYC, Intel Xeon)."]}